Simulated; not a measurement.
{"formula": "SrMnPoO6", "space_group": "P312", "property": "orbital make-up of the electronic states", "method": {"name": "r²SCAN, with Löwdin's projections of the states", "program": "our DFT code", "known_error": "In our tests on 61 crystals, our DFT code and VASP agreed within 0.05 eV on a centre and 1 point on a share nine times in ten, but another choice of orbitals often changes a share by 10 to 60% of itself, and typically moves a centre by 0.1 eV, or by 0.3 for an early metal's d and 0.7 for a metal's p."}, "notes": ["Our DFT code projects the states on free atoms' orbitals, made orthogonal by Löwdin's method, and our own script averages over energy, so counts and shares are approximate.", "A shell's centre is the mean energy of the middle 80% of its filled states, over all its element's atoms, and its marks are the means around their 10% and 90% points. Its count includes its share of the bonds, so a formally empty shell has one too.", "What a shell has below the lowest energy that is counted, as in the 2s bands of N, O and F, is left out, so its count can be short.", "Energies are from the valence-band top, and states are counted down to −12 eV. A shell may have gaps between its marks, so its centre is a mean and needn't be a level. Weight in a distant band can pull a mark far out, and the centre too.", "The shares of the highest filled and the lowest empty state are means over any states that are degenerate with them. Those within 0.3 eV can differ, since a flatter band nearby can outweigh that state.", "The rest of the states lies in shells that aren't named, such as most elements' outer s, or in no orbital, as between the atoms. Most metals' empty p shells aren't projected on, so their neighbours' counts and shares take in part of that weight.", "The empty d shell of Sr is projected on for the shares, and not for the counts.", "The d shell of Sr is wide enough to take in part of the neighbours' states, so its weight in the filled states can be too high.", "These states are calculated without spin–orbit coupling, which would split Po 6p.", "The remaining notes are on the crystal's structure and ground state.", "Nearly all the compounds of Po from which the hull is built are copies of like elements' compounds, so a missing competing phase is likelier than usual.", "r²SCAN can choose the wrong magnetic order, or give one to a crystal that really has none."], "caution": "The crystal's structure or ground state is in some doubt; see the notes after the results.", "values": {"filled_shells": {"Mn 3d": {"electrons_per_atom": 4.8, "centre_eV": -2.76, "lower_mark_eV": -5.0, "upper_mark_eV": -0.2}, "Po 6p": {"electrons_per_atom": 1.3, "centre_eV": -4.62, "lower_mark_eV": -5.2, "upper_mark_eV": -2.2}, "O 2p": {"electrons_per_atom": 5.0, "centre_eV": -2.12, "lower_mark_eV": -4.7, "upper_mark_eV": -0.5}}, "shares_within_0.3_eV_of_the_valence_band_top_percent": {"O 2p": 67, "Mn 3d": 30, "Sr 4d": 1, "the rest": 2}, "shares_within_0.3_eV_of_the_conduction_band_bottom_percent": {"O 2p": 50, "Mn 3d": 25, "Sr 4d": 1, "the rest": 24}, "shares_of_the_highest_filled_state_percent": {"O 2p": 69, "Mn 3d": 29, "the rest": 2}, "shares_of_the_lowest_empty_state_percent": {"O 2p": 49, "Mn 3d": 20, "the rest": 30}}, "structure": {"cell": {"a": 5.222, "c": 5.413}, "sites": [["Sr", "1a", 0, 0, 0], ["Mn", "1d", "1/3", "2/3", 0.5], ["Po", "1f", "2/3", "1/3", 0.5], ["O", "6l", 0.0213, 0.3877, 0.7038]], "relaxed_in": "r²SCAN", "starting_structure": "a guess, made by putting other elements into another crystal's structure, with its cell estimated from like compounds, by learned potentials and a fit to DFT's volumes"}, "ground_state": {"method": "r²SCAN", "program": "our DFT code", "energy_above_hull_meV_per_atom": 35, "magnetic_order": "antiferromagnetic"}, "notes_on_the_results": {"notes": ["The remaining notes are on the crystal's structure and ground state.", "A non-collinear magnetic order, of which none was calculated, is likely to be lower.", "Without a U, the gap in r²SCAN of a compound with moments on an open d shell can be several times too narrow."]}, "run_times": {"this_property": ["Our DFT code, r²SCAN single point with density of states, 2 runs (18 atoms, 6×6×6 k-mesh, 12×12×12 k-mesh for the density of states, spin-polarised): 5.8 to 6.1 min each on 16 vCPUs (Intel Xeon).", "Of these, the runs added for the analysis of the shells (methods run: r²SCAN) used 98 vCPU-minutes.", "Of these, the runs added for the analysis of the band edges (methods run: r²SCAN) used 93 vCPU-minutes.", "A calculation may also rest on runs that weren't added for it."]}}